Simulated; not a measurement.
{"formula": "GePS", "space_group": "Pnna", "property": "phonon spectrum", "method": {"name": "harmonic phonons by finite displacements in r²SCAN+rVV10", "program": "The DFT code for the forces and phonopy 4.13 for the interpolation, with our own scripts for the force constants and sums", "known_error": "In our tests of r²SCAN on insulators without moments, the highest optical frequency at Γ, without any longitudinal shift, was typically 1.3% from the measured one (91 crystals) and the entropy at 298 K 1.2% (62), with nine in ten within about 6 and 4%, but one soft polar mode was 30% too low."}, "notes": ["The force constants are from frozen waves at 8 distinct wavevectors, on a superlattice that is at least 9 Å across.", "The LO–TO splitting is from Born charges and ε∞ found by perturbation theory with r²SCAN.", "The sums over the modes are given whether or not the crystal survives to each temperature, and leave out anharmonicity and thermal expansion.", "An instability between the calculated wavevectors could be missed, as could a weak one to a uniform strain.", "The Debye temperature is that of a Debye spectrum with the same mean frequency, and can lie far from the usual one, which rests on the sound waves.", "The dispersion's lines are in the reciprocal axes of the conventional cell, and run from Γ up to the wave that doubles the primitive cell. A point with * is interpolated, which is least sure for the lowest branches, and can make a real mode imaginary. At ζ = 0 the longitudinal modes have their shift for that direction. On a superlattice under 10 Å across, a low mode with * can be off by half or more, as one was in our test of HfVGe. Here the interpolation may well make the lowest modes too soft.", "Wavevectors q are in the reciprocal axes of the conventional cell.", "The remaining notes are on the crystal's structure and ground state.", "The gap in r²SCAN+rVV10 is typically 20 to 30% too narrow, by our tests."], "caution": "Some of these results are doubtful; see the notes after them.", "structure": {"cell": {"a": 4.857, "b": 9.742, "c": 11.387}, "sites": [["Ge", "4c", 0.25, 0, 0.2337], ["Ge", "4d", 0.701, 0.25, 0.25], ["P", "8e", 0.0892, 0.5808, 0.8665], ["S", "8e", 0.0759, 0.6569, 0.3862]], "relaxed_in": "r²SCAN+rVV10", "starting_structure": "a guess, made by putting other elements into another crystal's structure, and relaxing or resizing it with learned potentials"}, "values": {"has_imaginary_modes": false, "highest_frequency_cm-1": 434, "optical_frequencies_at_gamma_cm-1": [34, 43, 53, 63, 66, 71, 73, 94, 104, 105, 108, 113, 114, 123, 124, 125, 128, 129, 130, 154, 159, 167, 167, 171, 171, 180, 183, 185, 188, 222, 225, 225, 226, 296, 297, 298, 300, 303, 305, 320, 320, 332, 335, 345, 348, 353, 356, 359, 360, 362, 363, 370, 370, 383, 387, 390, 392, 395, 398, 399, 400, 400, 403, 410, 411, 413, 414, 427, 434], "frequencies_at_zone_boundary_cm-1": {"q = (0, 0, 1/2)": [21, 21, 33, 33, 37, 37, 64, 64, 73, 73, 101, 101, 104, 104, 112, 112, 125, 125, 128, 128, 129, 129, 157, 157, 166, 166, 170, 170, 185, 185, 185, 185, 223, 223, 226, 226, 297, 297, 298, 298, 304, 304, 320, 320, 333, 333, 346, 346, 355, 355, 361, 361, 361, 361, 370, 370, 386, 386, 390, 390, 397, 397, 399, 399, 402, 402, 411, 411, 413, 413, 433, 433], "q = (0, 1/2, 0)": [33, 33, 49, 49, 65, 65, 78, 78, 80, 80, 81, 81, 103, 103, 106, 106, 117, 117, 120, 120, 146, 146, 147, 147, 160, 160, 162, 162, 189, 189, 194, 194, 225, 225, 225, 225, 292, 292, 298, 298, 316, 316, 316, 316, 342, 342, 342, 342, 356, 356, 357, 357, 367, 367, 368, 368, 390, 390, 394, 394, 394, 394, 397, 397, 408, 408, 410, 410, 419, 419, 422, 422], "q = (0, 1/2, 1/2)": [39, 39, 41, 41, 69, 69, 75, 75, 79, 79, 82, 82, 102, 102, 107, 107, 116, 116, 120, 120, 146, 146, 147, 147, 158, 158, 164, 164, 188, 188, 195, 195, 223, 223, 226, 226, 293, 293, 296, 296, 316, 316, 317, 317, 341, 341, 343, 343, 355, 355, 357, 357, 366, 366, 367, 367, 392, 392, 394, 394, 394, 394, 395, 395, 409, 409, 410, 410, 420, 420, 422, 422], "q = (1/2, 0, 0)": [53, 53, 61, 61, 67, 67, 75, 75, 90, 90, 91, 91, 102, 102, 104, 104, 118, 118, 130, 130, 133, 133, 145, 145, 169, 169, 184, 184, 194, 194, 203, 203, 208, 208, 220, 220, 283, 283, 303, 303, 316, 316, 323, 323, 327, 327, 349, 349, 359, 359, 364, 364, 370, 370, 374, 374, 378, 378, 390, 390, 398, 398, 402, 402, 404, 404, 404, 404, 416, 416, 419, 419], "q = (1/2, 0, 1/2)": [57, 57, 58, 58, 66, 66, 75, 75, 88, 88, 92, 92, 101, 101, 104, 104, 118, 118, 130, 130, 133, 133, 144, 144, 169, 169, 185, 185, 194, 194, 202, 202, 210, 210, 219, 219, 284, 284, 303, 303, 316, 316, 323, 323, 327, 327, 349, 349, 358, 358, 364, 364, 371, 371, 375, 375, 377, 377, 391, 391, 399, 399, 400, 400, 403, 403, 404, 404, 416, 416, 419, 419], "q = (1/2, 1/2, 0)": [66, 66, 66, 66, 78, 78, 78, 78, 91, 91, 91, 91, 96, 96, 96, 96, 118, 118, 118, 118, 138, 138, 138, 138, 180, 180, 180, 180, 191, 191, 191, 191, 220, 220, 220, 220, 294, 294, 294, 294, 315, 315, 315, 315, 346, 346, 346, 346, 353, 353, 353, 353, 374, 374, 374, 374, 387, 387, 387, 387, 399, 399, 399, 399, 403, 403, 403, 403, 418, 418, 418, 418], "q = (1/2, 1/2, 1/2)": [68, 68, 70, 70, 75, 75, 78, 78, 90, 90, 91, 91, 93, 93, 100, 100, 118, 118, 119, 119, 137, 137, 138, 138, 179, 179, 181, 181, 190, 190, 192, 192, 214, 214, 225, 225, 292, 292, 296, 296, 314, 314, 316, 316, 346, 346, 346, 346, 352, 352, 354, 354, 372, 372, 375, 375, 387, 387, 387, 387, 398, 398, 400, 400, 402, 402, 404, 404, 417, 417, 418, 418]}, "dispersion_cm-1": {"(ζ, 0, 0)": {"ζ = 0": [0, 0, 0, 34, 43, 53, 63, 66, 71, 73, 94, 103, 105, 108, 113, 114, 123, 124, 126, 128, 129, 130, 159, 159, 167, 171, 171, 174, 180, 183, 185, 188, 222, 225, 225, 226, 296, 297, 298, 300, 303, 305, 320, 320, 335, 340, 345, 348, 356, 359, 360, 362, 363, 369, 370, 370, 383, 387, 390, 392, 395, 398, 399, 400, 401, 403, 410, 411, 413, 414, 427, 434], "ζ = 1/4*": [17, 35, 61, 63, 71, 73, 77, 80, 81, 86, 87, 92, 97, 98, 104, 106, 114, 115, 117, 121, 133, 136, 153, 155, 162, 164, 177, 179, 192, 195, 196, 203, 212, 216, 221, 225, 288, 288, 304, 307, 308, 309, 321, 322, 328, 329, 348, 350, 357, 359, 361, 363, 369, 371, 373, 373, 381, 382, 393, 394, 395, 397, 399, 400, 401, 403, 408, 412, 415, 415, 421, 423], "ζ = 1/2": [53, 53, 61, 61, 67, 67, 75, 75, 90, 90, 91, 91, 102, 102, 104, 104, 118, 118, 130, 130, 133, 133, 145, 145, 169, 169, 184, 184, 194, 194, 203, 203, 208, 208, 220, 220, 283, 283, 303, 303, 316, 316, 323, 323, 327, 327, 349, 349, 359, 359, 364, 364, 370, 370, 374, 374, 378, 378, 390, 390, 398, 398, 402, 402, 404, 404, 404, 404, 416, 416, 419, 419]}, "(0, ζ, 0)": {"ζ = 0": [0, 0, 0, 34, 43, 53, 65, 66, 71, 73, 96, 103, 105, 108, 113, 114, 123, 124, 125, 129, 130, 130, 154, 159, 167, 167, 171, 171, 180, 183, 188, 188, 222, 225, 225, 227, 296, 297, 298, 300, 303, 305, 320, 323, 332, 335, 348, 353, 356, 357, 360, 362, 362, 363, 370, 370, 383, 387, 390, 392, 395, 398, 399, 399, 400, 410, 411, 411, 413, 414, 427, 434], "ζ = 1/4*": [16, 35, 43, 49, 51, 54, 54, 56, 82, 86, 92, 98, 100, 103, 110, 113, 117, 121, 124, 124, 138, 141, 151, 154, 160, 162, 166, 167, 186, 186, 191, 193, 223, 225, 225, 227, 293, 294, 297, 300, 309, 309, 320, 321, 335, 337, 348, 351, 353, 356, 359, 359, 364, 364, 369, 370, 386, 389, 391, 393, 394, 397, 397, 399, 403, 409, 410, 411, 415, 416, 425, 430], "ζ = 1/2": [33, 33, 49, 49, 65, 65, 78, 78, 80, 80, 81, 81, 103, 103, 106, 106, 117, 117, 120, 120, 146, 146, 147, 147, 160, 160, 162, 162, 189, 189, 194, 194, 225, 225, 225, 225, 292, 292, 298, 298, 316, 316, 316, 316, 342, 342, 342, 342, 356, 356, 357, 357, 367, 367, 368, 368, 390, 390, 394, 394, 394, 394, 397, 397, 408, 408, 410, 410, 419, 419, 422, 422]}, "(0, 0, ζ)": {"ζ = 0": [0, 0, 0, 34, 43, 53, 63, 66, 71, 73, 94, 103, 105, 108, 113, 114, 123, 124, 125, 128, 129, 130, 154, 159, 167, 167, 171, 171, 180, 183, 185, 188, 222, 225, 225, 226, 296, 297, 298, 300, 304, 305, 320, 320, 332, 335, 345, 348, 353, 356, 359, 360, 362, 363, 370, 370, 383, 387, 390, 392, 395, 398, 399, 399, 400, 403, 410, 411, 413, 414, 432, 434], "ζ = 1/4*": [13, 14, 20, 33, 40, 49, 64, 65, 72, 73, 96, 104, 105, 106, 112, 113, 124, 125, 125, 128, 129, 130, 155, 159, 167, 167, 170, 171, 182, 183, 185, 187, 222, 224, 225, 226, 297, 297, 297, 300, 304, 305, 320, 320, 332, 334, 345, 348, 354, 356, 360, 360, 361, 362, 370, 370, 384, 387, 390, 391, 396, 398, 398, 399, 401, 403, 410, 411, 413, 414, 433, 433], "ζ = 1/2": [21, 21, 33, 33, 37, 37, 64, 64, 73, 73, 101, 101, 104, 104, 112, 112, 125, 125, 128, 128, 129, 129, 157, 157, 166, 166, 170, 170, 185, 185, 185, 185, 223, 223, 226, 226, 297, 297, 298, 298, 304, 304, 320, 320, 333, 333, 346, 346, 355, 355, 361, 361, 361, 361, 370, 370, 386, 386, 390, 390, 397, 397, 399, 399, 402, 402, 411, 411, 413, 413, 433, 433]}}, "density_of_states": {"bin_width_cm-1": 25, "percent_of_modes": [0, 3, 6, 9, 8, 6, 5, 7, 5, 1, 0, 4, 7, 5, 11, 11, 11, 1]}, "mean_frequency_cm-1": 247, "mean_frequency_by_element_cm-1": {"Ge": 200, "P": 291, "S": 250}, "debye_temperature_of_the_mean_frequency_K": 474, "widest_gap_cm-1": 56, "branch_groups": [{"branches": 36, "range_cm-1": [0, 227], "kinetic_energy_percent": {"Ge": 46, "S": 33, "P": 21}}, {"branches": 36, "range_cm-1": [283, 434], "kinetic_energy_percent": {"P": 46, "S": 34, "Ge": 21}}], "zero_point_energy_meV_per_atom": 45.9, "vibrational_free_energy_meV_per_atom": {"50 K": 45, "100 K": 42, "200 K": 28, "298 K": 4, "600 K": -108, "1000 K": -315}, "vibrational_entropy_J_per_K_mol_atoms": {"50 K": 3.0, "100 K": 8.5, "200 K": 19.0, "298 K": 27.1, "600 K": 43.2, "1000 K": 55.7}, "isochoric_heat_capacity_J_per_K_mol_atoms": {"50 K": 5.3, "100 K": 11.2, "200 K": 18.7, "298 K": 21.7, "600 K": 24.1, "1000 K": 24.6}, "isochoric_specific_heat_at_298_K_J_per_g_K": 0.48, "mean_on_site_force_constant_N_per_m": {"Ge": 236, "P": 177, "S": 152}, "rms_displacement_along_one_axis_at_298_K_Å": null, "rms_displacement_along_one_axis_at_0_K_Å": null, "rms_displacement_by_axis_at_298_K_Å": null}, "ground_state": {"method": "r²SCAN+rVV10", "program": "dft", "energy_above_hull_meV_per_atom": 0, "magnetic_order": "none"}, "notes_on_the_results": {"notes": ["No mode is imaginary at the wavevectors that were calculated. Between them the interpolation dips to 10i cm⁻¹ in a few modes, which is probably its own error. Calculated directly at q = (1/6, 0, 0), where it gave 10i, the lowest mode is 25 cm⁻¹.", "The optical frequencies at Γ are without the shift of the longitudinal modes, which takes none above the highest.", "The zone's boundary is listed only where a wave doubles the cell. The softest mode there has 55% of its kinetic energy on Ge, 24% on S and 21% on P.", "The displacements are unsettled and may be far off, and the sums at 50 to 200 K are less sure than the rest, since they rest on the longest waves, which the interpolation makes too soft."]}, "run_times": {"this_property": ["r²SCAN+rVV10 single point, 97 runs: from 13 s (24 atoms, 64 k-points) to 3.3 min (144 atoms, 12 k-points) on 16 vCPUs, summing to 80 min.", "r²SCAN DFPT permittivity and Born charges with their ground state (24 atoms, 36 k-points, further k-points of its own for the field's response): 30 s on 16 vCPUs (AMD EPYC).", "phonopy, phonon spectrum and thermal properties from given force constants (24 atoms): 9 s on 4 vCPUs (Intel Xeon).", "phonopy, phonon density of states from given force constants (24 atoms): 2 s on 4 vCPUs (Intel Xeon).", "phonopy, phonon dispersion from given force constants (24 atoms): 2 s on 4 vCPUs (Intel Xeon).", "Together these used 21 vCPU-hours."]}}